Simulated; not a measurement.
{"material": "Pm-3m VRh₃(110) on P-3m1 SrMg₂As₂(0001)", "family": "metals on semiconductors and insulators", "design": {"substrate": "SrMg2As2", "film": "VRh3", "fit": 1}, "method": "One abrupt interface between two stoichiometric slabs in vacuum, at 0 K, with the film strained to the substrate. Indices are on the axes of each space group's standard setting. Each crystal was relaxed beforehand in r²SCAN+rVV10 in VASP. The learned potential PET-MAD ranked its faces and endings, and with D3 chose the arrangement, and but for magnetic metals and some other magnets set the film's thinning and inner displacements and each slab's far face, which DFT holds as they are. r²SCAN+rVV10 in our DFT code (PAW, 480 eV, dipole correction) relaxed up to 6 Å on each side of the interface, and the same atoms of each slab alone, for up to three pairs of endings. The values are those of the pair with the highest work of separation less the cost of its two cuts, which is the potential's less what the bare slabs gain in DFT. Band edges are those of the unstrained bulk crystals in HSE06, plus any spin–orbit shift from r²SCAN in VASP, lined up by the atoms' potentials in each slab's middle, and followed to the interface along any field there.", "check_against_measurements": {"summary": "The barriers were compared with published measurements on 249 pairs, whatever face was measured and with a pair's two barriers related by its measured gap, and were 0.45 eV off for electrons and 0.53 for holes (root mean square), with the largest misses on wide gaps. Their differences between two substrates under one metal beat predicting none, though for electrons only narrowly without the gaps of over 5 eV, but those between two metals on one substrate didn't: they were 0.44 eV off against 0.38, though 70% of those measured at 0.2 eV or more had the right sign. The works were compared with those of 62 pairs, mostly from liquid drops on ceramics or glass and then raised by 28% (the median by which the solid metals' calculated surface energies exceed their liquids' measured surface tensions), and were 0.76 J/m² too high on average, most of all on nitrides, SiC and diamond, and their differences were worse than predicting none (1.04 against 0.54 J/m²). The dipole is unchecked. Where two metals' barriers were calculated to differ by 0.65 eV or more, the measured difference was typically a third of that, so a ranking of metals is the calculation's, and may not hold in real contacts. The 25 electron barriers that were calculated at 0.6 eV or less, with 1.5 eV or more for holes, were 0.5 eV too low on average. About a fifth of the library was added after this comparison: most of its magnets, ordered alloys and semimetals, every crystal of over 24 atoms, and those with Pr, Nd or a noble gas. Eleven electron barriers with those metals, seven of them Cr's, were then 0.77 eV off, or 0.43 without Cr on BN, which was 2.2 eV too low. Three more were stopped unfinished.", "properties": {"electron barrier": {"bar": "missed, with an error in a change of substrate of 0.63 eV, against a bar of 0.40 and 1.31 for predicting no change", "least_change_taken_as_resolved": "0.65 eV"}, "hole barrier": {"bar": "missed, with an error in a change of substrate of 0.80 eV, against a bar of 0.40 and 1.71 for predicting no change", "least_change_taken_as_resolved": "0.8 eV"}}, "failed": {"a barrier's change between two metals on one substrate": "an error of 0.44 eV, against a bar of 0.40 and 0.38 for predicting no change", "work of separation": "an error in a change of 1.04 J/m², against a bar of 0.45 and 0.54 for predicting no change"}}, "known_limit": "Against measurements of liquid metals on crystals with a gap, this method's works of separation did worse than predicting no change. They are those of ideal, clean faces, and can be many times the measured ones, above all on diamond, SiC and nitrides.", "warnings": ["Nothing tests how far the two crystals would react in time, or whether this interface could be grown. Other faces, endings or oxygen contents can give very different values."], "substrate": {"formula": "SrMg2As2", "space_group": "P-3m1", "lattice_lengths_A": [4.402, 4.402, 7.389], "face": "(0001)", "cells_in_the_ending": 1, "outer_planes_before_relaxing": "Mg, As at 0.8 Å, Sr at 2.7 Å", "on_the_relaxed_bare_face": "each element's outermost atom lies at a depth of 0.0 Å for Mg, 0.6 Å for As and 2.6 Å for Sr", "hse06_gap_eV": 1.86, "r2scan_rvv10_gap_without_spin_orbit_coupling_eV": 1.7, "spin_orbit_coupling_included": true, "bare_ionisation_energy_eV": 4.19, "bare_electron_affinity_eV": 2.33}, "film": {"formula": "VRh3", "space_group": "Pm-3m", "lattice_lengths_A": [3.769, 3.769, 3.769], "face": "(110)", "cells_in_the_ending": 1, "outer_planes_before_relaxing": "Rh₂, VRh at 1.3 Å, Rh₂ at 2.7 Å", "on_the_relaxed_bare_face": "each element's outermost atom lies at a depth of 0.0 Å for Rh and 1.1 Å for V", "note": "The lattice lengths are the unstrained crystal's, and the bare levels the strained film's.", "bare_work_function_eV": 4.31}, "fit": "4 cells of VRh₃(110) on 5 of SrMg₂As₂(0001), with [001] along [1-100], in 83.9 Å² and 155 atoms; the film is strained by +3.2% and +1.1% in the plane and −0.9% along its normal", "values": {"electron_barrier_eV": 0.92, "hole_barrier_eV": 0.94, "work_of_separation_J_per_m2": 2.67, "shortest_distance_across_A": 2.46, "interface_dipole_eV": 1.06}, "standard_errors": {}, "definitions": {"electron_barrier_eV": "The substrate's conduction edge less the Fermi level.", "hole_barrier_eV": "The Fermi level less the substrate's valence edge.", "work_of_separation_J_per_m2": "The energy to part the interface into two relaxed slabs, with the film still strained.", "shortest_distance_across_A": "The shortest distance between an atom of the substrate and one of the film.", "interface_dipole_eV": "How far joining raises the film's levels against the substrate's, from where a common vacuum level puts them."}, "search": ["the learned potential PET-MAD, with D3's dispersion, relaxed 30 placings of 3 pairs of endings, and has a work of separation of 2.87 J/m² for this one", "SrMg₂As₂ ends, before relaxing and in one cell of its face, in Mg, As at 0.8 Å, Sr at 2.7 Å", "VRh₃ ends, before relaxing and in one cell of its face, in Rh₂, VRh at 1.3 Å, Rh₂ at 2.7 Å"], "other_endings": ["in the same DFT with VRh₃ ending in Rh, VRh at 1.3 Å, Rh₂ at 2.7 Å (the cut goes through a plane of Rh₂, and leaves it partly filled, with Rh), which ranks 0.12 J/m² behind: electron barrier 0.62 eV, hole barrier 1.24 eV, dipole +1.22 eV and work of separation 2.74 J/m², with a bare work function of 4.17 eV for VRh₃ and Rh–As nearest across (its joined cell's furthest atom, of Rh, moved 2.57 Å; less sure, for a rearranged joined cell and a rearranged bare slab)", "in the same DFT with VRh₃ ending in VRh, Rh₂ at 1.3 Å, VRh at 2.7 Å, which ranks 0.37 J/m² behind: electron barrier 0.83 eV, hole barrier 1.02 eV, dipole +1.15 eV and work of separation 2.29 J/m², with a bare work function of 4.31 eV for VRh₃ and V–As nearest across (its joined cell's furthest atom, of Mg, moved 0.49 Å)"], "bonding": "shortest distance across 2.46 Å (Rh–As, the film's atom first); contacts within 1.17 times their covalent radii and 0.7 Å of both atoms' shortest: Rh–As 9.5 per nm² at 2.46–2.76 Å, Rh–Mg 27.4 per nm² at 2.59–3.14 Å, V–Mg 4.8 per nm² at 2.94–3.27 Å", "structure": {"cell_A": [[0.0, 7.624, 0.0], [-11.005, -3.812, 0.0], [0.0, 0.0, 48.0]], "symbols": "Mg As Sr As Mg Mg As Sr As Mg Mg As Sr As Mg Mg As Sr As Mg Mg As Sr As Mg Mg As Sr As Mg Mg As Sr As Mg Mg As Sr As Mg Mg As Sr As Mg Mg As Sr As Mg Mg As Sr As Mg Mg As Sr As Mg Mg As Sr As Mg Mg As Sr As Mg Mg As Sr As Mg V Rh Rh Rh V Rh Rh Rh V Rh Rh Rh V Rh Rh Rh V Rh Rh Rh V Rh Rh Rh V Rh Rh Rh V Rh Rh Rh V Rh Rh Rh V Rh Rh Rh V Rh Rh Rh V Rh Rh Rh V Rh Rh Rh V Rh Rh Rh V Rh Rh Rh V Rh Rh Rh V Rh Rh Rh V Rh Rh Rh V Rh Rh Rh V Rh Rh Rh", "substrate_atoms": 75, "positions_from_the_learned_potential_A": [[-6.61, 1.27, 7.41], [-8.81, 2.54, 8.0], [-8.8, 0.0, 10.01], [-6.6, 1.27, 11.93], [-8.8, 2.54, 12.74], [-6.6, 1.27, 14.63], [-8.8, 2.54, 15.44], [-8.8, -0.0, 17.38], [-6.6, 1.27, 19.32], [-8.8, 2.54, 20.12], [-6.6, 1.27, 22.02], [-8.8, 2.53, 22.85], [-8.81, 0.01, 24.85], [-6.41, 1.32, 26.76], [-8.8, 2.56, 27.55], [-2.21, 1.27, 7.41], [-4.4, 2.54, 8.0], [-4.4, 0.0, 10.01], [-2.2, 1.27, 11.93], [-4.4, 2.54, 12.74], [-2.2, 1.27, 14.63], [-4.4, 2.54, 15.44], [-4.4, -0.0, 17.38], [-2.2, 1.27, 19.32], [-4.4, 2.54, 20.12], [-2.2, 1.27, 22.02], [-4.41, 2.55, 22.81], [-4.42, 0.03, 24.68], [-2.2, 1.26, 26.41], [-4.07, 2.69, 27.52], [-4.41, 5.09, 7.41], [-6.61, -1.27, 8.0], [-6.6, 3.82, 10.01], [-4.4, 5.08, 11.93], [-6.6, -1.27, 12.74], [-4.4, 5.08, 14.63], [-6.6, -1.27, 15.44], [-6.6, 3.81, 17.38], [-4.4, 5.08, 19.32], [-6.6, -1.27, 20.12], [-4.4, 5.08, 22.02], [-6.63, -1.27, 22.84], [-6.63, 3.79, 24.77], [-4.4, 5.07, 26.41], [-6.45, -1.23, 27.35], [-8.81, -2.54, 7.41], [-0.0, 2.54, 8.0], [-11.0, -3.81, 10.01], [-8.8, -2.54, 11.93], [-0.0, 2.54, 12.74], [-8.8, -2.54, 14.63], [-0.0, 2.54, 15.44], [0.0, 0.0, 17.38], [-8.8, -2.54, 19.32], [-0.0, 2.54, 20.12], [-8.8, -2.54, 22.02], [-10.98, -1.27, 22.84], [-10.98, 3.79, 24.77], [-8.8, -2.56, 26.79], [-0.16, 2.58, 27.35], [-0.0, 5.09, 7.41], [-2.2, 6.36, 8.0], [-2.2, 3.82, 10.01], [-0.0, 5.08, 11.93], [-2.2, 6.35, 12.74], [-0.0, 5.08, 14.63], [-2.2, 6.35, 15.44], [-2.2, 3.81, 17.38], [-0.0, 5.08, 19.32], [-2.2, 6.35, 20.12], [-0.0, 5.08, 22.02], [-2.19, 6.36, 22.81], [-2.19, 3.84, 24.68], [-0.19, 5.13, 26.76], [-2.54, 6.5, 27.52], [-0.55, 6.5, 40.45], [-3.3, -1.13, 40.59], [-10.22, 0.78, 39.5], [-1.89, 4.59, 39.5], [-3.3, -1.12, 38.11], [-0.55, 6.5, 38.08], [-1.94, 4.59, 36.8], [-10.17, 0.78, 36.8], [-0.55, 6.5, 35.48], [-3.3, -1.12, 35.48], [-10.18, 0.78, 34.16], [-1.93, 4.6, 34.16], [-3.28, -1.12, 32.81], [-0.57, 6.5, 32.82], [-1.95, 4.55, 31.52], [-10.17, 0.77, 31.56], [-0.58, 6.51, 30.1], [-3.15, 6.52, 30.24], [-10.18, 0.79, 28.96], [-1.82, 4.36, 28.88], [-6.05, 2.69, 40.45], [-8.81, 2.69, 40.59], [-4.71, 0.78, 39.5], [-7.4, 0.78, 39.5], [-8.8, 2.69, 38.11], [-6.05, 2.69, 38.08], [-7.44, 0.78, 36.8], [-4.67, 0.78, 36.8], [-6.05, 2.69, 35.48], [-8.8, 2.69, 35.48], [-4.68, 0.78, 34.16], [-7.43, 0.78, 34.16], [-8.8, 2.68, 32.86], [-6.03, 2.69, 32.82], [-7.44, 0.77, 31.56], [-4.66, 0.74, 31.52], [-6.02, 2.69, 30.1], [-8.81, 2.68, 30.32], [-4.78, 0.54, 28.88], [-7.42, 0.79, 28.96], [-0.55, 2.69, 40.45], [-3.3, 2.69, 40.59], [-10.22, -3.03, 39.5], [-1.89, 0.78, 39.5], [-3.3, 2.69, 38.11], [-0.55, 2.69, 38.08], [-1.94, 0.78, 36.8], [-10.17, -3.03, 36.8], [-0.55, 2.69, 35.48], [-3.3, 2.69, 35.48], [-10.18, -3.03, 34.16], [-1.93, 0.78, 34.16], [-3.31, 2.69, 32.8], [-0.54, 2.69, 32.87], [-1.94, 0.84, 31.53], [-10.18, -3.04, 31.54], [-0.47, 2.68, 30.26], [-3.45, 2.71, 30.24], [-10.18, -3.05, 28.95], [-1.86, 1.02, 28.9], [-6.05, -1.12, 40.45], [-8.81, -1.13, 40.59], [-4.71, 4.59, 39.5], [-7.4, 4.59, 39.5], [-8.8, -1.12, 38.11], [-6.05, -1.12, 38.08], [-7.44, 4.59, 36.8], [-4.67, 4.59, 36.8], [-6.05, -1.12, 35.48], [-8.8, -1.12, 35.48], [-4.68, 4.6, 34.16], [-7.43, 4.6, 34.16], [-8.8, -1.13, 32.8], [-6.06, -1.12, 32.87], [-7.42, 4.58, 31.54], [-4.66, 4.66, 31.53], [-6.13, -1.13, 30.26], [-8.8, -1.13, 30.27], [-4.73, 4.84, 28.9], [-7.43, 4.58, 28.95]], "relaxed_positions_A": [[-6.61, 1.27, 7.41], [-8.81, 2.54, 8.0], [-8.8, 0.0, 10.01], [-6.6, 1.27, 11.93], [-8.8, 2.54, 12.74], [-6.6, 1.27, 14.63], [-8.8, 2.54, 15.44], [-8.8, 0.0, 17.38], [-6.6, 1.27, 19.32], [-8.8, 2.54, 20.12], [-6.6, 1.27, 22.02], [-8.8, 2.53, 22.85], [-8.8, -0.0, 24.84], [-6.41, 1.3, 26.81], [-8.81, 2.56, 27.59], [-2.21, 1.27, 7.41], [-4.4, 2.54, 8.0], [-4.4, 0.0, 10.01], [-2.2, 1.27, 11.93], [-4.4, 2.54, 12.74], [-2.2, 1.27, 14.63], [-4.4, 2.54, 15.44], [-4.4, 0.0, 17.38], [-2.2, 1.27, 19.32], [-4.4, 2.54, 20.12], [-2.2, 1.27, 22.02], [-4.41, 2.55, 22.81], [-4.42, 0.02, 24.69], [-2.21, 1.25, 26.44], [-4.08, 2.7, 27.56], [-4.41, 5.09, 7.41], [-6.61, -1.27, 8.0], [-6.6, 3.82, 10.01], [-4.4, 5.08, 11.93], [-6.6, -1.27, 12.74], [-4.4, 5.08, 14.63], [-6.6, -1.27, 15.44], [-6.6, 3.81, 17.38], [-4.4, 5.08, 19.32], [-6.6, -1.27, 20.12], [-4.4, 5.08, 22.02], [-6.62, -1.27, 22.84], [-6.62, 3.79, 24.77], [-4.39, 5.06, 26.44], [-6.44, -1.24, 27.39], [-8.81, -2.54, 7.41], [-0.0, 2.54, 8.0], [-11.0, -3.81, 10.01], [-8.8, -2.54, 11.93], [0.0, 2.54, 12.74], [-8.8, -2.54, 14.63], [0.0, 2.54, 15.44], [0.0, 0.0, 17.38], [-8.8, -2.54, 19.32], [0.0, 2.54, 20.12], [-8.8, -2.54, 22.02], [-10.99, -1.27, 22.83], [-10.99, 3.79, 24.77], [-8.8, -2.57, 26.81], [-0.16, 2.57, 27.39], [-0.0, 5.09, 7.41], [-2.2, 6.36, 8.0], [-2.2, 3.82, 10.01], [0.0, 5.08, 11.93], [-2.2, 6.35, 12.74], [0.0, 5.08, 14.63], [-2.2, 6.35, 15.44], [-2.2, 3.81, 17.38], [0.0, 5.08, 19.32], [-2.2, 6.35, 20.12], [0.0, 5.08, 22.02], [-2.19, 6.36, 22.81], [-2.18, 3.83, 24.69], [-0.18, 5.1, 26.79], [-2.51, 6.5, 27.55], [-0.55, 6.52, 40.5], [-3.31, -1.11, 40.63], [-10.22, 0.79, 39.54], [-1.9, 4.61, 39.54], [-3.3, -1.11, 38.15], [-0.55, 6.52, 38.12], [-1.94, 4.61, 36.84], [-10.17, 0.8, 36.84], [-0.55, 6.52, 35.52], [-3.3, -1.11, 35.52], [-10.18, 0.8, 34.2], [-1.93, 4.61, 34.2], [-3.28, -1.1, 32.82], [-0.57, 6.51, 32.86], [-1.94, 4.58, 31.56], [-10.18, 0.79, 31.6], [-0.56, 6.58, 30.17], [-3.19, 6.53, 30.29], [-10.19, 0.79, 28.99], [-1.82, 4.36, 28.89], [-6.05, 2.7, 40.5], [-8.81, 2.7, 40.63], [-4.71, 0.79, 39.54], [-7.4, 0.8, 39.54], [-8.8, 2.7, 38.15], [-6.05, 2.7, 38.12], [-7.44, 0.8, 36.84], [-4.67, 0.8, 36.84], [-6.05, 2.7, 35.52], [-8.8, 2.7, 35.52], [-4.68, 0.8, 34.2], [-7.43, 0.8, 34.2], [-8.8, 2.7, 32.88], [-6.04, 2.7, 32.87], [-7.42, 0.8, 31.6], [-4.66, 0.77, 31.56], [-6.04, 2.75, 30.17], [-8.8, 2.69, 30.37], [-4.78, 0.57, 28.89], [-7.43, 0.77, 28.99], [-0.55, 2.7, 40.5], [-3.31, 2.7, 40.63], [-10.22, -3.02, 39.54], [-1.9, 0.8, 39.54], [-3.3, 2.7, 38.15], [-0.55, 2.7, 38.12], [-1.94, 0.8, 36.84], [-10.17, -3.02, 36.84], [-0.55, 2.7, 35.52], [-3.3, 2.7, 35.52], [-10.18, -3.02, 34.2], [-1.93, 0.8, 34.2], [-3.32, 2.72, 32.82], [-0.55, 2.7, 32.9], [-1.94, 0.83, 31.57], [-10.19, -3.03, 31.59], [-0.48, 2.69, 30.31], [-3.41, 2.72, 30.28], [-10.16, -3.02, 28.98], [-1.88, 1.03, 28.93], [-6.05, -1.11, 40.5], [-8.81, -1.11, 40.63], [-4.71, 4.61, 39.54], [-7.4, 4.61, 39.54], [-8.8, -1.11, 38.15], [-6.05, -1.11, 38.12], [-7.44, 4.61, 36.84], [-4.67, 4.61, 36.84], [-6.05, -1.11, 35.52], [-8.8, -1.11, 35.52], [-4.68, 4.61, 34.2], [-7.43, 4.61, 34.2], [-8.8, -1.11, 32.83], [-6.05, -1.11, 32.9], [-7.42, 4.61, 31.58], [-4.66, 4.64, 31.57], [-6.12, -1.11, 30.31], [-8.8, -1.1, 30.34], [-4.71, 4.86, 28.93], [-7.44, 4.59, 28.98]], "largest_force_eV_per_A": 0.024}, "run_times": ["structure search with the learned potential PET-MAD and D3 (155 atoms): 353 s on 16 vCPUs (AMD EPYC).", "r²SCAN+rVV10 potentials and edges of a bulk crystal in our DFT code (5 atoms): 5 s on 16 vCPUs (AMD EPYC).", "HSE06 band edges of a bulk crystal in our DFT code (5 atoms): 12 s on 16 vCPUs (AMD EPYC).", "r²SCAN+rVV10 relaxation of a slab in our DFT code, 7 runs (75 to 155 atoms): 63 to 931 s each on 16 vCPUs (Intel Xeon).", "r²SCAN+rVV10 single point of a slab in our DFT code, 3 runs (155 atoms): 387 to 422 s each on 60 vCPUs (AMD EPYC, Intel Xeon).", "r²SCAN+rVV10 single point of a slab in our DFT code, 4 runs (75 to 80 atoms): 160 to 292 s each on 16 vCPUs (AMD EPYC, Intel Xeon)."]}